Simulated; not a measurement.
{"formula": "Sr10Si6F", "space_group": "I-42m", "property": "Bader charges", "method": {"name": "r²SCAN, with Bader's analysis of the density", "program": "our DFT code", "known_error": "In our tests on over 100 crystals, our DFT code's and VASP's mean charges of an element differed by 0.01 e in the median, and by about 0.3 e at most, in perchlorates, where our DFT code's match a calculation with all the electrons."}, "notes": ["Sites are numbered by element in the order of the structure's list, and are given only where an element's atoms differ by 0.05 e or more.", "A Bader charge is not an oxidation state: in a salt it's usually smaller, and in an alloy it also counts how the atoms share the space.", "Our own script averages the atoms' charges, and gives any maximum of the density on a bond between two like atoms of a non-metal or metalloid to those atoms.", "Electrons between the atoms, as in an electride, count as an atom's unless the density has a maximum there."], "caution": "The crystal's structure or ground state is in some doubt; see the notes after the results.", "structure": {"cell": {"a": 8.056, "c": 15.779}, "sites": [["Sr", "4d", 0, 0.5, 0.25], ["Sr", "8i", 0.1691, 0.1691, 0.1004], ["Sr", "8i", 0.18, 0.18, 0.3905], ["Si", "4c", 0, 0.5, 0], ["Si", "8i", 0.1065, 0.1065, 0.7488], ["F", "2a", 0, 0, 0]], "relaxed_in": "r²SCAN", "starting_structure": "a guess, made by putting other elements into another crystal's structure, and relaxing or resizing it with learned potentials"}, "values": {"mean_charges_e": {"Sr": 1.3, "Si": -2.02, "F": -0.91}, "charges_of_unlike_sites_e": {"Sr1": 1.25, "Sr2": 1.36, "Sr3": 1.27, "Si1": -2.52, "Si2": -1.77}, "mean_basin_volumes_Å3": {"Sr": 22.3, "Si": 45.4, "F": 15.9}}, "ground_state": {"method": "r²SCAN", "program": "our DFT code", "energy_above_hull_meV_per_atom": 4, "magnetic_order": "ferromagnetic", "kind_of_order_is_decided_in_this_method": false}, "notes_on_the_results": {"notes": ["The remaining notes are on the crystal's structure and ground state.", "The magnetic order is undecided, since a rougher run with opposed spins, which are slight within the atomic spheres, ended near or below parallel spins and wasn't followed up. DFT often gives a metal weak moments that the real one lacks, so this one's may not be real."]}, "run_times": {"this_property": ["Our DFT code, r²SCAN single point with Bader charges (17 atoms, 200 k-points, spin-polarised): 65 s on 16 vCPUs (AMD EPYC)."]}}